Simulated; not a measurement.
{"formula": "V4CrSi3", "space_group": "I4/mcm", "property": "altermagnetism and spin splitting", "method": {"name": "r²SCAN", "program": "dft", "known_error": "Its classing of a given order agreed with a second analysis for all 137 antiferromagnets in our tests, so it is as sure as the calculated order and structure."}, "notes": ["The remaining notes are on the crystal's structure and ground state.", "r²SCAN can give a metal moments that are too large, or that the real one lacks, and can choose the wrong order."], "values": {"is_altermagnet": false, "largest_spin_moment_within_a_sphere_μB": 1.68}, "structure": {"cell": {"a": 9.312, "c": 4.678}, "sites": [["V", "16k", 0.0765, 0.2238, 0], ["Cr", "4b", 0, 0.5, 0.25], ["Si", "4a", 0, 0, 0.25], ["Si", "8h", 0.1641, 0.6641, 0]], "relaxed_in": "r²SCAN", "starting_structure": "a guess, made by putting other elements into another crystal's structure, and relaxing or resizing it with learned potentials"}, "ground_state": {"method": "r²SCAN", "program": "dft", "energy_above_hull_meV_per_atom": 0, "magnetic_order": "antiferromagnetic"}, "notes_on_the_results": {"notes": ["In the calculated order, spins are opposed in all of the Cr–Cr pairs at 2.34 Å. The real crystal's pattern can be another.", "It isn't an altermagnet, since a translation takes one spin's atoms to the other's, which makes the two spins' bands the same at every k-point. None of the orders that were searched is one."]}}